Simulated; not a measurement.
{"material": "amorphous Si₆₄Sr₂₉Ti₇ oxynitride with 30% N", "family": "silicate, aluminate and oxynitride glasses", "design": {"Al": 0, "Mg": 0, "Sr": 29, "La": 0, "Y": 0, "Sc": 0, "Ta": 0, "Ti": 7, "nitrogen": 30}, "nominal_atomic_percent": {"Si": 25.73, "Sr": 11.66, "Ti": 2.81, "O": 41.85, "N": 17.94}, "method": "One small cell of this glass, which a learned potential quenched from the melt. r²SCAN in the DFT code relaxed the atoms without spin, in a cell whose volume the potential had set, and HSE06 was run on the result. A gap lies between a cell's highest filled and lowest empty levels at Γ, so tail and defect states count. The formation energy is from the elements' crystals and O₂ and N₂ molecules, with no correction. The quench is many orders of magnitude faster than any real melt's, and the glass has no hydrogen or pores, so a deposited film may be denser or lighter. This composition may crystallise, unmix or lose nitrogen when it is really melted.", "check_against_measurements": "None of these values has been checked against measurements.", "atoms_in_the_cell": {"N": 14, "O": 33, "Si": 20, "Sr": 10, "Ti": 2}, "shows_crystalline_order": false, "formation_energy_ev_per_atom": -2.474, "r2scan_gap_ev": 2.131, "hse06_gap_ev": 3.199, "relaxation": {"converged": true, "steps": 9, "energy_change_ev": -0.16, "largest_force_left_ev_per_angstrom": 0.033}, "structure_from_the_learned_potential": {"cubic_cell_side_angstrom": 10.404, "positions_angstrom": {"N": [[4.645, 10.201, 5.565], [0.088, 9.571, 3.048], [9.203, 7.08, 5.065], [9.862, 1.008, 4.682], [9.669, 1.311, 1.624], [7.56, 8.246, 8.73], [7.426, 5.26, 4.202], [4.848, 10.051, 3.06], [5.467, 3.75, 2.965], [6.611, 7.716, 6.01], [7.838, 2.823, 4.494], [8.811, 3.958, 1.873], [3.006, 4.711, 4.088], [7.281, 0.271, 5.806]], "O": [[9.521, 2.633, 9.707], [9.686, 6.705, 8.415], [7.753, 10.319, 3.059], [5.104, 5.392, 0.042], [2.732, 2.397, 9.83], [2.343, 5.989, 1.674], [5.231, 6.785, 8.2], [5.51, 9.449, 7.825], [0.906, 9.248, 5.83], [4.073, 7.28, 3.338], [7.229, 1.911, 0.48], [3.37, 2.714, 7.187], [8.674, 7.198, 0.539], [5.416, 8.19, 1.157], [8.875, 2.116, 7.038], [1.587, 6.991, 3.97], [3.005, 2.869, 2.023], [10.162, 4.45, 4.314], [6.988, 7.87, 3.541], [2.373, 0.313, 8.238], [5.672, 1.649, 7.499], [7.437, 5.56, 9.175], [3.847, 2.124, 4.348], [5.374, 4.053, 8.332], [2.253, 0.283, 4.18], [0.935, 2.48, 7.806], [2.904, 8.847, 1.578], [0.996, 9.46, 10.326], [1.439, 8.245, 8.137], [5.545, 3.746, 5.782], [1.61, 5.86, 9.362], [10.161, 0.231, 8.361], [1.194, 6.11, 6.678]], "Si": [[2.821, 6.126, 3.217], [9.869, 1.885, 8.305], [8.422, 1.567, 5.508], [5.787, 0.227, 6.705], [8.685, 2.49, 0.926], [7.524, 6.901, 4.806], [3.839, 3.459, 3.304], [8.708, 4.077, 3.573], [0.691, 10.1, 4.509], [0.881, 6.642, 8.193], [3.917, 0.497, 4.245], [8.363, 6.944, 9.383], [4.32, 8.607, 2.284], [4.995, 3.059, 7.115], [2.43, 1.969, 8.337], [6.298, 8.001, 7.654], [6.394, 3.847, 4.364], [1.138, 9.761, 8.792], [9.336, 0.408, 2.983], [5.814, 5.458, 9.017]], "Sr": [[7.245, 9.751, 0.565], [3.462, 7.249, 10.173], [9.088, 8.911, 6.767], [1.521, 2.905, 5.261], [3.048, 8.116, 5.918], [6.722, 6.037, 1.797], [5.032, 2.929, 0.515], [0.466, 7.718, 1.609], [1.225, 4.059, 0.629], [1.818, 0.629, 1.536]], "Ti": [[6.456, 9.547, 4.259], [0.283, 6.155, 5.013]]}}, "structure_relaxed_by_dft": {"cubic_cell_side_angstrom": 10.404, "positions_angstrom": {"N": [[4.662, 10.201, 5.527], [0.083, 9.572, 3.056], [9.217, 7.067, 5.027], [9.858, 0.996, 4.699], [9.66, 1.31, 1.643], [7.562, 8.263, 8.721], [7.422, 5.245, 4.175], [4.826, 10.069, 3.045], [5.44, 3.771, 2.982], [6.652, 7.699, 6.006], [7.827, 2.807, 4.475], [8.785, 3.946, 1.854], [2.94, 4.72, 4.093], [7.277, 0.259, 5.825]], "O": [[9.528, 2.6, 9.713], [9.694, 6.739, 8.452], [7.749, 10.369, 3.133], [5.093, 5.345, 0.052], [2.727, 2.398, 9.835], [2.367, 6.005, 1.668], [5.268, 6.752, 8.21], [5.471, 9.391, 7.784], [0.95, 9.246, 5.82], [4.025, 7.317, 3.366], [7.231, 1.882, 0.476], [3.378, 2.735, 7.209], [8.688, 7.26, 0.55], [5.413, 8.153, 1.182], [8.855, 2.124, 7.042], [1.542, 7.016, 3.935], [2.991, 2.869, 2.044], [10.14, 4.458, 4.299], [7.013, 7.871, 3.536], [2.367, 0.337, 8.237], [5.633, 1.598, 7.534], [7.438, 5.59, 9.257], [3.829, 2.148, 4.377], [5.434, 4.022, 8.344], [2.245, 0.306, 4.147], [0.933, 2.492, 7.8], [2.904, 8.858, 1.54], [0.96, 9.487, 10.294], [1.454, 8.258, 8.128], [5.553, 3.708, 5.795], [1.629, 5.887, 9.365], [10.163, 0.232, 8.311], [1.171, 6.114, 6.699]], "Si": [[2.791, 6.146, 3.225], [9.861, 1.886, 8.292], [8.41, 1.564, 5.508], [5.778, 0.2, 6.7], [8.678, 2.471, 0.92], [7.529, 6.876, 4.786], [3.817, 3.48, 3.32], [8.7, 4.063, 3.553], [0.704, 10.095, 4.508], [0.883, 6.66, 8.207], [3.902, 0.521, 4.238], [8.366, 6.979, 9.406], [4.306, 8.617, 2.276], [5.014, 3.035, 7.137], [2.422, 1.988, 8.343], [6.315, 7.973, 7.642], [6.39, 3.833, 4.371], [1.134, 9.774, 8.767], [9.35, 0.427, 3.011], [5.833, 5.431, 9.045]], "Sr": [[7.334, 9.712, 0.588], [3.498, 7.242, 10.178], [9.084, 8.912, 6.717], [1.508, 2.928, 5.259], [3.082, 8.103, 5.882], [6.741, 6.015, 1.781], [5.042, 2.875, 0.559], [0.496, 7.744, 1.587], [1.254, 4.084, 0.646], [1.796, 0.637, 1.505]], "Ti": [[6.462, 9.553, 4.217], [0.283, 6.137, 5.008]]}}, "run_times": ["a learned potential's quench at 7 K/ps in LAMMPS, 4 melts to a run, 4 runs (400 to 403 atoms): 4,733 to 5,326 s each on 4 vCPUs (AMD EPYC).", "a learned potential's quench of 6 small cells in LAMMPS (77 atoms): 280 s on 4 vCPUs (AMD EPYC).", "r²SCAN relaxation, 6 runs (77 to 80 atoms): 35 to 55 s each on 16 vCPUs (AMD EPYC).", "r²SCAN single point, 6 runs (77 to 80 atoms): 7 to 14 s each on 16 vCPUs (AMD EPYC).", "HSE06 single point, 6 runs (77 to 80 atoms): 15 to 23 s each on 16 vCPUs (AMD EPYC, Intel Xeon)."]}